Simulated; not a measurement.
{"series": "Adsorption of compounds of Al on Ge(111), with one Cl on each top Ge atom", "what_changes": "the ligands", "about": "These values are gathered from the members' own records, and the series may have further members that aren't given here. A pair of members is compared in the methods that have both. The methods disagree on it if two put it in opposite orders, each by more than any stated margin, and it's otherwise too close to tell if one is within that margin. Signs are counted likewise. A percentage is null where the mean size is within the margin. Agreement between methods doesn't show that they're right.", "quantities": [{"quantity": "adsorption energy, in eV", "methods_and_checks": ["Plane-wave PAW DFT, with one adsorbate in a periodic slab's cell. A learned potential proposed the poses, r²SCAN+rVV10 relaxed the best, and the other functionals took its lowest structure, which they relaxed again on metals and left as it was elsewhere, so another form may be lower in them. Each value is for the lowest structure found in which the adsorbate stays whole, counted from the clean slab and the free adsorbate, and is negative for binding. A member that reacted in every start, or in effect in its lowest structure, is missing. Reactions weren't searched for and no barrier was calculated, so a member with no remark on a lower product may be only metastable too. Members can also differ in their cell, as each one's coverage shows, and unlike surfaces in their slab's thickness and in how fully they're ended."], "members": [{"member": "AlCl3", "note": "0.8 per nm²; Al partly bonded to the surface's Cl at 2.68 Å; counted from the monomer, though its vapour can be largely dimers; its class is unchecked against measurements", "r²SCAN+rVV10": -0.37, "rev-vdW-DF2": -0.32, "RPBE-D3": -0.26, "HSE06-D3": -0.44, "ωB97M-V": -0.37}, {"member": "AlMe2Cl", "note": "0.8 per nm²; no bond to the surface; counted from the monomer, though its vapour can be largely dimers; its class is unchecked against measurements", "r²SCAN+rVV10": -0.38, "rev-vdW-DF2": -0.34, "RPBE-D3": -0.33, "HSE06-D3": -0.42, "ωB97M-V": -0.41}, {"member": "AlMe3", "note": "0.8 per nm²; no bond to the surface; counted from the monomer, though its vapour can be largely dimers; its class is unchecked against measurements", "r²SCAN+rVV10": -0.37, "rev-vdW-DF2": -0.33, "RPBE-D3": -0.34, "HSE06-D3": -0.41, "ωB97M-V": -0.4}], "agreement": {"margin": 0.05, "all methods": {"on_each_member's_sign": {"agree": 3, "disagree": 0}, "on_each_pair's_order": {"agree": 0, "disagree": 0, "too_close_to_tell": 3}}, "rev-vdW-DF2 against r²SCAN+rVV10": {"on_each_member's_sign": {"agree": 3, "disagree": 0}, "on_each_pair's_order": {"agree": 0, "disagree": 0, "too_close_to_tell": 3}, "mean_difference": 0.0433, "mean_absolute_difference_as_percent_of_the_mean_size": 11.6, "mean_absolute_difference_in_changes_between_members_as_percent_of_their_mean_size": null}, "RPBE-D3 against r²SCAN+rVV10": {"on_each_member's_sign": {"agree": 3, "disagree": 0}, "on_each_pair's_order": {"agree": 0, "disagree": 0, "too_close_to_tell": 3}, "mean_difference": 0.0633, "mean_absolute_difference_as_percent_of_the_mean_size": 17.0, "mean_absolute_difference_in_changes_between_members_as_percent_of_their_mean_size": null}, "HSE06-D3 against r²SCAN+rVV10": {"on_each_member's_sign": {"agree": 3, "disagree": 0}, "on_each_pair's_order": {"agree": 0, "disagree": 0, "too_close_to_tell": 3}, "mean_difference": -0.05, "mean_absolute_difference_as_percent_of_the_mean_size": 13.4, "mean_absolute_difference_in_changes_between_members_as_percent_of_their_mean_size": null}, "ωB97M-V against r²SCAN+rVV10": {"on_each_member's_sign": {"agree": 3, "disagree": 0}, "on_each_pair's_order": {"agree": 0, "disagree": 0, "too_close_to_tell": 3}, "mean_difference": -0.02, "mean_absolute_difference_as_percent_of_the_mean_size": 5.4, "mean_absolute_difference_in_changes_between_members_as_percent_of_their_mean_size": null}}}]}